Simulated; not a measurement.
{"formula": "AuGeP", "space_group": "R3m", "property": "band gap", "method": {"name": "HSE06, without phonons or spin–orbit coupling, but for the values that name the coupling", "program": "dft", "known_error": "In our tests on 150 semiconductors to which it gave 1 to 4 eV, HSE06 missed the measured gap by 0.3 eV on average, and was up to about 1 eV too narrow in ionic ones."}, "notes": ["HSE06's band edges were sought on its k-mesh, at points where the ground state's bands lie at or near their edges, and where its own levels pointed to a narrower gap. So a place that symmetry doesn't fix is usually taken from those bands, and is only rough.", "The change that spin–orbit coupling makes to the gap is from HSE06 made self-consistent with it.", "In our tests on 16 gaps under 4 eV, HSE06 with the coupling was 0.2 eV narrower than measured on average, and it can be 1 eV narrower in an ionic crystal.", "Coordinates of k are in the reciprocal axes of the conventional cell."], "caution": "The crystal's structure or ground state is in some doubt; see the notes after the results.", "values": {"band_gap_eV": 1.31, "gap_type": "indirect", "valence_top_at": "Γ", "conduction_bottom_at": "near k = (0, 0.43, 0.35)", "least_direct_gap_eV": 1.9, "least_direct_gap_at": "near k = (0, 0.44, 0.32)", "band_gap_with_spin_orbit_eV": 1.17, "least_direct_gap_with_spin_orbit_eV": 1.71}, "structure": {"cell": {"a": 3.599, "c": 17.493}, "sites": [["Au", "3a", 0, 0, 0], ["Ge", "3a", 0, 0, 0.1384], ["P", "3a", 0, 0, 0.8667]], "relaxed_in": "r²SCAN", "starting_structure": "a guess, made by putting other elements into another crystal's structure, and relaxing or resizing it with learned potentials"}, "ground_state": {"method": "r²SCAN", "program": "dft", "energy_above_hull_meV_per_atom": 52, "band_gap_eV": 0.97, "band_gap_with_spin_orbit_eV": 0.82, "magnetic_order": "none"}, "notes_on_the_results": {"notes": ["The remaining notes are on the crystal's structure and ground state.", "The crystal lies 52 meV per atom above another structure of this formula, one from our own calculations in space group Cc."]}, "run_times": {"this_property": ["HSE06 single point with band energies, 2 runs (3 atoms): 9 s (64 k-points, bands at 3 k-points) and 19 s (256 k-points, bands at 4 k-points) on 16 vCPUs (AMD EPYC).", "HSE06+SOC single point with band energies (3 atoms, 64 k-points, bands at 3 k-points): 42 s on 16 vCPUs (AMD EPYC).", "Together these used 19 vCPU-minutes."]}}